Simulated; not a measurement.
{"film": "amorphous In–Zn oxide (In:Zn = 2:1)", "defect": "one F in place of an O", "series": "F atoms in place of O in amorphous In–Zn oxide (In:Zn = 2:1), from site to site", "method": "Plane-wave PAW DFT in our DFT code, at the one k-point (¼, ¼, ¼) and at the film's own fixed lattice. r²SCAN found the structures, with the middle of a smooth cutoff at 330 eV in the searches and then at 540 eV. HSE06, DD-PBE0 and HISS are single points at those structures, at 510 eV. DD-PBE0 has 1/ε∞ = 0.246 of exact exchange, by the film's calculated ε∞, and HISS is a double range-separated hybrid. An even number of electrons was relaxed without spin, and then tested for a lower magnetic state in r²SCAN, but not in the hybrids. \"HSE06, relaxed\" is no single point, but has each structure converged again in HSE06. At each charge DFT relaxed starting structures about the site. Where a first round of those gave a form of the wanted sort, with an even number of electrons, a learned potential proposed more. The lowest form of that sort was taken, which needn't be the lowest in the cell. Where hops were searched, it then settled, step by step, into any lower minimum that it reaches with its charge kept, either over less than 0.2 eV or, if that minimum is no hop away, by a way no higher than its lowest hop. The film wasn't annealed about it. At +1 it's the ion F⁻ at the chosen O's site, or within 2.5 Å of it. At −1, r²SCAN searched for a form that traps two further electrons on metals, of which one lies within 4.2 Å of that site or of the ion. Where there is none, or the level (+1/−1) lies over the conduction edge, it's a shallow donor as far as this search shows, and any such trap is at most metastable. Its starts had the ion at or beside its site, so that form and level are for an ion that has had no time to diffuse away. Parting into a neutral vacancy and a distant ion is often lower, and is estimated apart, where both were calculated. That adds the vacancy's formation energy to that of the added ion that is its cell's lowest in r²SCAN, with no interaction or barrier. Charge 0 wasn't searched, since all three traps of one electron that we tested gave it to the band in a larger cell. A hop moves the defect by over 1.5 Å, or changes which anions are bonded to each other. It keeps its charge all the way, and in r²SCAN has a barrier back of at least 0.15 eV. Ways on which the charge leaves for a band weren't aimed at, and don't count. A move of under 2.5 Å counts only if the ion both loses a metal and gains one. Changing places with an O was hardly searched. A hop may only cross the void that it's in, and leaving that can take several times as much, so the lowest doesn't show how mobile it is. Its hops were aimed at places between the film's atoms. Most leave its own site vacant, though an O may move in. Those by way of a second vacancy, which may be far lower, weren't searched. A hop's barrier is r²SCAN's highest saddle over the start, with no zero-point energy or correction for images. Where it has several, those within 0.1 eV of that one were tested too, and some lower ones, as where its prefactor is large. Its rate adds the waiting time over any of them that lengthens the wait by a quarter or more in some method. An untested one may still be the slowest. A rate is along that one way, and counts no time in any minimum but the start. A hop's end may fall further. A single hop may be undone, so these aren't the activation energies of diffusion. Climbing-image nudged elastic bands (NEBs) ran towards the likeliest neighbouring minima. A saddle was sought at each hump, and any that converged was relaxed down both sides, until saddles, or NEBs with no hump, joined the two ends, or a few rounds had run. The lowest hops found are given, with each sort of end in turn. Rates are from harmonic transition-state theory with quantum modes and no thermal expansion, times Skodje and Truhlar's tunnelling factor for a parabolic barrier. A prefactor is one saddle's rate divided by exp(−barrier/kT), so it includes the zero-point energy, which the barrier leaves out. Every method's rate has r²SCAN's prefactor, in which any other mode within 15 cm⁻¹ of zero counts as 15. The modes are the whole cell's, at the lower cutoff. Structures and charges are r²SCAN's. A way that was still unjoined after a few rounds of NEBs was dropped, unless those put it under every joined hop, in which case more were run. In, Ga and Zn count as bonded to O, F or N within 2.65, 2.35 and 2.5 Å, and to Cl within 0.35 more. Two anions are bonded within 2.1 Å, or 2.3 with Cl. A metal's count of O leaves out an added O₂. Its bond to O is broken or made if it passes that length by 0.15 Å on both sides.", "film's_making": "The film is modelled by 8 cubic, periodic and stoichiometric cells of 168 atoms, with no surface and no hydrogen of their own. A learned potential cooled each from a melt, at 30 K/ps from 1,900 to 700 K, at no pressure. Most compositions were cooled more slowly, but those like this one then tend to crystallise. r²SCAN relaxed the cells to zero pressure, though a cube keeps a shear stress of about 1 GPa, and aged them: it put a vacancy (neutral, and +2) or a proton at each O, or a hydride beside each metal atom, relaxed, undid that and relaxed again, and kept any form that was over 0.04 eV lower with no O–O or metal–metal bond. A wider search can still find lower ones. A sputtered or ALD film isn't made so, and its structure may differ.", "known_errors": "At 14 sites of seven such defects in two compositions, r²SCAN's search was repeated with about twice the starts and paths. Two, of F and Cl in an O's place, found lower starts and hadn't ended. Of the others' 14 lowest barriers, eight stayed within 0.05 eV, and six fell, by 3 to 23%, so a lower hop is often missed. Converged again in cells four times as large, in r²SCAN at the lower cutoff, 13 barriers moved by 0.06 eV (root mean square; 4% of their mean), and one of them by about 20%. Another, which moves 26 atoms, didn't converge there. At the same structures, 94 r²SCAN barriers, none of them O₂'s, differed in VASP by 0.05 eV (root mean square; 4% of their mean), and the oxide ion's by 9%. Against the RPA at the same structures, 131 barriers of F, Cl, N₂ and the oxide ion differed by 8% in r²SCAN, 4% in HSE06, 5% in DD-PBE0 and 14% in HISS (root mean squares, over their mean of 1.3 eV). These defects' prefactors weren't tested, and nor was the harmonic approximation.", "lab_check": "We know of no measured barrier or rate that is surely this defect's, so these values are unchecked.", "cell": {"atoms": "In48 Zn24 O96", "side_Å": 13.02, "film's_density_g/cm³": 6.48}, "site": "cell 4, site 144 (In3Zn), an O that was chosen at random, apart from its cell's others", "charges": [{"charge": "+1", "start": {"it_is": "a fluoride ion", "its_anions": [{"atom": "F", "its_metals_(and_how_many_O_each_has)": "Zn at 2.10 Å (3 O), In at 2.14 Å (5 O), In at 2.18 Å (5 O)", "Bader_charge_e": -0.8}]}, "search": "36 relaxations at neighbouring places, 18 NEBs and 20 saddles, some of which may be the same", "hops": [{"hop": "F moves to another place", "its_move_Å": 2.15, "its_metals": {"kept": "InZn", "lost": "In", "gained": "In"}, "from_its_site_at_the_start_and_the_end_Å": [0.3, 2.3], "an_O_ends_within_1_Å_of_where_it_was": false, "saddles_on_the_way": 3, "film's_change": {"furthest_move": "F by 2.15 Å", "move_over_0.5_Å": "1 F, 8 O, 2 In and 1 Zn", "bonds_broken": "6 In–O and 2 Zn–O", "bonds_made": "6 In–O and 1 Zn–O"}, "saddle": {"its_unstable_mode_moves_most": "O", "its_anions": [{"atom": "F", "its_metals_(and_how_many_O_each_has)": "Zn at 2.10 Å (3 O), In at 2.11 Å (4 O), In at 2.22 Å (5 O)", "Bader_charge_e": -0.79}], "moving_O's_metals": "In at 2.10 Å (5 O), In at 2.11 Å (6 O)", "atoms_within_3.5_Å_of_the_moving_O_xyz": "O 0.00 0.00 0.00; In 1.01 0.94 -1.58; In -1.48 -1.32 -0.71; In -1.64 2.04 -0.56; O -1.56 2.02 1.48; In -0.56 -2.02 2.13; O -0.68 -1.25 -2.64; O -2.92 0.29 -0.62; O -0.83 1.63 -2.40; O -0.33 -3.00 0.21; Zn 1.48 -2.65 0.01; O 2.72 1.60 -0.47; O -2.46 -1.68 1.34; In 1.87 2.64 1.21; O 3.08 -1.58 0.28; O 0.67 3.40 -0.38", "imaginary_wavenumber_cm⁻¹": 81}, "end": {"it_is": "a fluoride ion", "its_anions": [{"atom": "F", "its_metals_(and_how_many_O_each_has)": "Zn at 2.10 Å (3 O), In at 2.12 Å (5 O), In at 2.18 Å (5 O)", "Bader_charge_e": -0.79}]}, "end_over_the_start_eV": {"r²SCAN": 0.61, "HSE06": 0.6, "DD-PBE0": 0.6, "HISS": 0.58, "HSE06, relaxed": 0.57}, "barrier_eV": {"r²SCAN": 0.98, "HSE06": 0.92, "DD-PBE0": 0.93, "HISS": 0.87, "HSE06, relaxed": 0.9}, "barrier's_range_across_methods": {"eV": 0.11, "percent_of_their_mean": 12}, "zero-point_change_eV": 0.01, "rates": {"100 °C": {"prefactor_THz": 14.0, "log10_of_the_rate_per_second": {"r²SCAN": -0.1, "HSE06": 0.7, "DD-PBE0": 0.6, "HISS": 1.4, "HSE06, relaxed": 1.0}, "range_in_decades": 1.5}, "250 °C": {"prefactor_THz": 15.0, "log10_of_the_rate_per_second": {"r²SCAN": 3.7, "HSE06": 4.3, "DD-PBE0": 4.3, "HISS": 4.8, "HSE06, relaxed": 4.5}, "range_in_decades": 1.1}, "400 °C": {"prefactor_THz": 16.0, "log10_of_the_rate_per_second": {"r²SCAN": 5.8, "HSE06": 6.3, "DD-PBE0": 6.3, "HISS": 6.7, "HSE06, relaxed": 6.5}, "range_in_decades": 0.9}}}], "barriers_of_the_other_hops_that_were_found,_in_r²SCAN_at_the_lower_cutoff_eV": [1.14, 2.08, 2.93, 2.99], "notes": ["r²SCAN's search also met a minimum 0.23 eV under the start, with the defect 3.0 Å away and 2 of the atoms moved by over 0.5 Å."]}], "note_on_the_runs": "A run of rough relaxations has up to four, with the time of all and the steps of the longest.", "run_times": ["rough r²SCAN relaxations of a search, in our DFT code, 10 runs (168 atoms): 340 to 2,816 s each on 4 vCPUs (AMD EPYC, AMD EPYC 9755, Intel Xeon).", "rough r²SCAN bands, with their saddles and descents, in our DFT code, 18 runs (168 atoms): 246 to 5,801 s each on 4 vCPUs (AMD EPYC, AMD EPYC 9755, Intel Xeon).", "r²SCAN saddle search and single point, in our DFT code (168 atoms): 213 s on 8 vCPUs (AMD EPYC).", "single points in HSE06, DD-PBE0, HISS, with the search for lower states, in our DFT code, 2 runs (168 atoms): 39 to 43 s each on one H100.", "HSE06 saddle search and single point, in our DFT code (168 atoms): 33 s on one H100.", "r²SCAN relaxation and single point, in our DFT code (168 atoms): 429 s on 8 vCPUs (Intel Xeon).", "HSE06 relaxation and single point, in our DFT code (168 atoms): 25 s on one H100.", "the whole cell's rough r²SCAN force constants, by finite differences, in our DFT code, 2 runs (168 atoms): 204 to 209 s each on one H100."]}